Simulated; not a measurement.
{"series": "The size of Ta on a site of Si in crystals with a gap, at the charge -1", "what_changes": "the host", "about": "These values are gathered from the members' own records, and the series may have further members that aren't given here. A pair of members is compared in the methods that have both. The methods disagree on it if two put it in opposite orders, each by more than any stated margin, and it's otherwise too close to tell if one is within that margin. Signs are counted likewise. A percentage is null where the mean size is within the margin. Agreement between methods doesn't show that they're right.", "quantities": [{"quantity": "the relaxation volume with the Fermi level tied to the valence band's edge, in Å³", "methods_and_checks": ["Plane-wave PAW DFT, from supercells' stresses, with each method on its own lattice. Against measurements, and as a share of their mean size, HSE06 missed the volumes of 12 dopants in Si, Ge, GaAs and diamond by 20% on average, the pressure shifts of 16 levels in Si, Ge, GaAs and InP by 19%, and the traceless dipoles of 6 defects in Si and diamond by 26%, with every clear sign right. Most of those levels' shifts are largely the band's own. No other host was checked, and so no oxide or nitride."], "members": [{"member": "4H-SiC", "HSE06": 9.2, "DD-r²SCAN": 9.5, "r²SCAN": 9.2}, {"member": "SiGe ordered as zinc blende", "HSE06": 11.4, "DD-r²SCAN": 11.2, "r²SCAN": 10.8}, {"member": "silicon", "HSE06": 9.8, "DD-r²SCAN": 9.6, "r²SCAN": 9.1}, {"member": "β-Si3N4", "HSE06": 11.5, "DD-r²SCAN": 11.5, "r²SCAN": 11.8}], "agreement": {"margin": 0.7, "all methods": {"on_each_member's_sign": {"agree": 4, "disagree": 0}, "on_each_pair's_order": {"agree": 4, "disagree": 0, "too_close_to_tell": 2}}, "DD-r²SCAN against HSE06": {"on_each_member's_sign": {"agree": 4, "disagree": 0}, "on_each_pair's_order": {"agree": 4, "disagree": 0, "too_close_to_tell": 2}, "mean_difference": -0.025, "mean_absolute_difference_as_percent_of_the_mean_size": 1.7, "mean_absolute_difference_in_changes_between_members_as_percent_of_their_mean_size": 20.0}, "r²SCAN against HSE06": {"on_each_member's_sign": {"agree": 4, "disagree": 0}, "on_each_pair's_order": {"agree": 4, "disagree": 0, "too_close_to_tell": 2}, "mean_difference": -0.25, "mean_absolute_difference_as_percent_of_the_mean_size": 3.8, "mean_absolute_difference_in_changes_between_members_as_percent_of_their_mean_size": 42.4}}}]}